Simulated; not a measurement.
{"formula": "La4Cu6MgS10", "space_group": "P-1", "property": "orbital make-up of the electronic states", "method": {"name": "r²SCAN, with Löwdin's projections of the states", "program": "our DFT code", "known_error": "In our tests on 61 crystals, our DFT code and VASP agreed within 0.05 eV on a centre and 1 point on a share nine times in ten, but another choice of orbitals often changes a share by 10 to 60% of itself, and typically moves a centre by 0.1 eV, or by 0.3 for an early metal's d and 0.7 for a metal's p."}, "notes": ["Our DFT code projects the states on free atoms' orbitals, made orthogonal by Löwdin's method, and our own script averages over energy, so counts and shares are approximate.", "A shell's centre is the mean energy of the middle 80% of its filled states, over all its element's atoms, and its marks are the means around their 10% and 90% points. Its count includes its share of the bonds, so a formally empty shell has one too.", "Energies are from the valence-band top, and states are counted down to −12 eV, or −17 for La 5d and S 3p. A shell may have gaps between its marks, so its centre is a mean and needn't be a level. Weight in a distant band can pull a mark far out, and the centre too.", "The shares of the highest filled and the lowest empty state are means over any states that are degenerate with them. Those within 0.3 eV can differ, since a flatter band nearby can outweigh that state.", "The rest of the states lies in shells that aren't named, such as most elements' outer s, or in no orbital, as between the atoms. Most metals' empty p shells aren't projected on, so their neighbours' counts and shares take in part of that weight.", "The d shell of La is wide enough to take in part of the neighbours' states, so its weight in the filled states can be too high.", "The f shell of La is empty in the free atom, so its count is mixed in from other states, and its weight in the filled states depends much on the projection.", "r²SCAN puts the empty f levels of La too low, so their share of the lowest empty states can be too high.", "The remaining notes are on the crystal's structure and ground state.", "r²SCAN puts Cu's and Ag's filled d levels too high, so such a compound's gap is typically 0.6 to 1.1 eV too narrow, and can close."], "structure": {"cell": {"a": 6.612, "b": 7.306, "c": 8.825, "alpha": 83.71, "beta": 74.27, "gamma": 90}, "sites": [["La", "2i", 0.2231, 0.4269, 0.672], ["La", "2i", 0.4409, 0.0902, 0.2529], ["Cu", "2i", 0.0577, 0.8399, 0.5503], ["Cu", "2i", 0.1666, 0.4044, 0.0735], ["Cu", "2i", 0.2795, 0.7014, 0.1556], ["Mg", "1a", 0, 0, 0], ["S", "2i", 0.0311, 0.9123, 0.2838], ["S", "2i", 0.18, 0.4067, 0.3317], ["S", "2i", 0.182, 0.6921, 0.919], ["S", "2i", 0.3697, 0.2049, 0.9259], ["S", "2i", 0.4104, 0.7707, 0.4996]], "relaxed_in": "r²SCAN", "starting_structure": "a guess, made by putting other elements into another crystal's structure, and relaxing or resizing it with learned potentials"}, "values": {"filled_shells": {"La 5d": {"electrons_per_atom": 1.8, "centre_eV": null, "lower_mark_eV": null, "upper_mark_eV": -1.1}, "La 4f": {"electrons_per_atom": 0.2, "centre_eV": -1.95, "lower_mark_eV": -4.3, "upper_mark_eV": -0.4}, "Cu 3d": {"electrons_per_atom": 9.7, "centre_eV": -2.01, "lower_mark_eV": -3.9, "upper_mark_eV": -0.8}, "S 3p": {"electrons_per_atom": 4.9, "centre_eV": -3.43, "lower_mark_eV": -5.4, "upper_mark_eV": -0.9}}, "shares_within_0.3_eV_of_the_valence_band_top_percent": {"Cu 3d": 47, "S 3p": 44, "La 5d": 3, "La 4f": 3, "the rest": 3}, "shares_within_0.3_eV_of_the_conduction_band_bottom_percent": {"La 5d": 54, "La 4f": 19, "S 3p": 6, "Cu 3d": 4, "the rest": 16}, "shares_of_the_highest_filled_state_percent": {"S 3p": 53, "Cu 3d": 40, "La 4f": 3, "La 5d": 3, "the rest": 2}, "shares_of_the_lowest_empty_state_percent": {"La 5d": 59, "La 4f": 9, "S 3p": 5, "Cu 3d": 5, "the rest": 21}}, "ground_state": {"method": "r²SCAN", "program": "our DFT code", "energy_above_hull_meV_per_atom": 5, "magnetic_order": "none"}, "notes_on_the_results": {"notes": ["Part of La 5d lies far down, among the s bands, which pull its lower mark down to −12.3 eV, and can pull its centre too, which comes out at −4.22 eV, so neither is given as a value."]}, "run_times": {"this_property": ["Our DFT code, r²SCAN single point with density of states (21 atoms, 48 k-points, 504-point k-mesh for the density of states): 84 s on 16 vCPUs (AMD EPYC)."]}}